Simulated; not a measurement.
{"formula": "La3Ni2Pt13", "space_group": "P6/mmm", "property": "plasma frequency and Fermi velocity", "method": {"name": "r²SCAN", "program": "The DFT code and BoltzTraP2 26.3.1", "known_error": "In our tests on 28 metals, its plasma frequencies missed the measured ones by 13% in the median and were mostly too high, most of all in the magnets Fe and FeSn, at 1.7 and 2.6 times the measured."}, "notes": ["BoltzTraP2 interpolated the bands from 6300 irreducible k-points. The sums over the Fermi surface are at 300 K, without spin–orbit coupling. The plasma frequency is Drude's, unscreened. All electrons are taken to have one mean free path λ, which isn't calculated. Correlations that make electrons heavier are left out.", "These are the figures of the magnetic order that is given, and can change much with that order."], "caution": "The crystal's structure or ground state is in some doubt; see the notes after the results.", "values": {"plasma_frequency_eV": 4.0, "rms_fermi_velocity_1e5_m_per_s": 3.97, "resistivity_times_mean_free_path_1e-16_ohm_m2": 13.3, "lowest_plasma_frequency_eV": 3.85, "highest_plasma_frequency_eV": 4.28, "resistivity_times_mean_free_path_along_best_axis_1e-16_ohm_m2": 11.2, "resistivity_times_mean_free_path_along_worst_axis_1e-16_ohm_m2": 14.6, "spin_polarisation_of_current_percent": 3}, "structure": {"cell": {"a": 5.398, "c": 12.879}, "sites": [["La", "1a", 0, 0, 0], ["La", "2e", 0, 0, 0.3321], ["Ni", "2c", "1/3", "2/3", 0], ["Pt", "3g", 0.5, 0, 0.5], ["Pt", "4h", "1/3", "2/3", 0.3282], ["Pt", "6i", 0.5, 0, 0.1551]], "relaxed_in": "r²SCAN", "starting_structure": "a guess, made by putting other elements into another crystal's structure, and relaxing or resizing it with learned potentials"}, "ground_state": {"method": "r²SCAN", "program": "dft", "energy_above_hull_meV_per_atom": 0, "magnetic_order": "ferromagnetic", "kind_of_order_is_decided_in_this_method": false}, "notes_on_the_results": {"notes": ["The plasma frequency is 3.85 eV in the ab plane and 4.28 along c, with a root mean square of 4.00.", "The resistivity times λ is 14.6 × 10⁻¹⁶ Ω m² in the ab plane and 11.2 along c, with a harmonic mean of 13.3.", "The mean plasma frequency is 2.87 eV for the majority spin and 2.79 eV for the minority spin, which add in squares. In these sums the two spins have 0.28 and 0.42 states per eV and atom, with root-mean-square velocities of 4.48 and 3.59 × 10⁵ m/s. With one relaxation time, the current's spin polarisation is 3%, in favour of the majority spin.", "The remaining notes are on the crystal's structure and ground state.", "The magnetic order is undecided, since the lowest states are too close to rank with confidence. DFT often gives a metal weak moments that the real one lacks, so this one's may not be real."]}, "run_times": {"this_property": ["r²SCAN single point with band energies, 50 runs (18 atoms, 324 k-points, spin-polarised): from 46 s (bands at 57 k-points) to 2.2 min (bands at 160 k-points) on 16 vCPUs (Intel Xeon), summing to 74 min.", "BoltzTraP2, band interpolation and Boltzmann transport, 6 runs (18 atoms): from 4 s (28 bands, 36 irreducible k-points) to 54 s (28 bands, 2,387 irreducible k-points) on 4 vCPUs (AMD EPYC), summing to 87 s.", "BoltzTraP2, band interpolation and Boltzmann transport (18 atoms, 28 bands, 6,300 irreducible k-points): 4.3 min on 32 vCPUs (AMD EPYC).", "Together these used 22 vCPU-hours."]}}